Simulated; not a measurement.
{"property": "nucleation of a metal on a surface: a small cluster, flat against heaped", "metal": "Mo", "atoms": 2, "substrate": "TiN(111), with a full layer of F in the places of the next N", "series": ["Mo clusters on TiN(111), with a full layer of F in the places of the next N, by the number of atoms", "Clusters of 2 atoms on TiN(111), with a full layer of F in the places of the next N, by the metal", "Clusters of 2 Mo atoms, by the substrate"], "slab": "The slab was cut from the bulk crystal, with 7 atomic layers, of which 4 are Ti. The lowest 3 are held at the bulk's places. A held layer of O covers its back. Its cell has 108 atoms. The full, ordered layer is an idealised ending.", "method": "Plane-wave PAW DFT, with a dipole correction, a 3×3 k-mesh and 0.15 eV of Gaussian smearing, from which the energies are extrapolated to none. r²SCAN+rVV10 (cutoff 570 eV) chose the structures. RPBE (510 eV) and PBEsol (510 eV) relaxed those again wherever they give a value, with no wider search. All are on r²SCAN+rVV10's lattice. In the DFT code each final energy had a search for lower electronic states with collinear spins, which doesn't try every magnetic order. There is no spin–orbit, zero-point or thermal term, and no vibrations were calculated. The free atom is in each method's lowest state, which needn't be the real atom's.", "search": "The learned potentials PET-MAD-S v1.6.0 and PET-OMat-S v1.0.0 (with D3) and a third one relaxed 350 random, grown and altered starts, and any that split or came within 4.3 Å of its periodic image was dropped. r²SCAN+rVV10 at 450 eV on a 2×2 k-mesh shifted off Γ began to relax 12 of their low structures, and went on with 7, of which 5 had the full settings. A potential also chose some of the relaxations' steps, but every structure here ends on DFT's own forces (at most 0.06 eV/Å, or 0.08 in the other relaxed methods).", "definitions": "A cluster is heaped if an atom sits on top of others, or stands over 1.2 Å above one and clearly further from the slab, so an upright one counts. Any other is called flat, and can be tilted, puckered or even three-dimensional. Either may be a saddle. One under which a bond of the slab has parted counts apart, as reacted. Reactions, alloying and defects weren't searched for. But for their difference, the energies are of the lower of flat and heaped, and a positive binding is a gain.", "known_errors": "This method missed our own marks against measurements. In r²SCAN+rVV10, dimers' binding on metals had a median error of 47% (0.09 eV; always guessing the measured median gives 34%), too strong in 6 of 14, with the right sign in 10 of 11 changes over 0.1 eV. Lone atoms' binding, nearly all on metals, had a median error of 26% (0.53 eV; always guessing the measured median gives 15%), too strong in 21 of 26, with the right sign in 48 of 62 changes over 0.1 eV. Whether the flat cluster of six is the lower gave the observed wetting in 50 of 59 pairs, and wrongly said 'wets' in 9 and 'does not wet' in 0, while guessing that metals alone are wetted gets 50. No nitride, silica or passivated face was among these. A search of twice the effort from another seed, on 25 random pairs of this sort, ended over 0.1 eV lower for 8 of 129 structures and as much higher for 1 (by at most 1.2 eV, or 11% of that one's binding against free atoms). It found 6 forms that the first hadn't, and missed 3. With a denser mesh (and a metal one layer thicker) or a wider sheet, the binding per atom of 12 clusters of four against free atoms moved by at most 0.09 eV (2%). Heaped less flat moved by at most 0.11 eV (10% of its mean size), but for one case whose new search missed the lowest heap, by 2.0 eV.", "doubts": ["Some of these results are doubtful; see the notes after them."], "energies_eV": {"heaped less flat, for the whole cluster (positive if flat is lower)": {"r²SCAN+rVV10": 0.06, "PBEsol": 0.01}, "binding per atom, against lone adatoms": {"r²SCAN+rVV10": 1.29, "RPBE": 1.81, "PBEsol": 2.33}, "binding of the last atom, against a lone adatom": {"r²SCAN+rVV10": 2.59, "RPBE": 3.63, "PBEsol": 4.67}, "energy per atom over the bulk metal": {"r²SCAN+rVV10": 4.5, "RPBE": 3.83, "PBEsol": 4.73}, "binding per atom, against free atoms": {"r²SCAN+rVV10": 1.49, "RPBE": 1.82, "PBEsol": 2.39}}, "agreement_on_the_sign": {"heaped less flat, for the whole cluster (positive if flat is lower)": "too close to tell, as a value is within 0.05 eV of zero", "binding per atom, against lone adatoms": "all 3 methods agree"}, "changes_of_form": ["In RPBE the flat cluster became heaped."], "reacted_over_the_lowest_intact_in_r²SCAN+rVV10_eV": -1.62, "structures_in_r²SCAN+rVV10": {"surface_cell_ang": [[10.35, 0.0], [-5.17, 8.96]], "flat": {"shape": "a line", "raised_atoms": 0, "distances_between_neighbours_ang": [2.0], "each_atom's_nearest_in_the_slab_ang": ["F 3.27", "F 2.53"], "heights_over_the_clean_slab's_highest_atom_but_H_ang": [3.14, 2.52], "largest_move_of_a_slab_atom_but_H_ang": 0.06, "bader_charge_e": 0.22, "atoms'_Hirshfeld_moments_muB": [2.6, -2.5], "moment_of_the_cell_muB": 0.0, "work_function_eV": 4.4, "binding_within_the_cluster_lifted_off_and_frozen_eV": 2.59, "binding_of_that_frozen_cluster_to_the_slab_eV": 0.4, "distance_to_its_periodic_image_ang": 8.8, "atoms_from_its_middle_ang": ["Mo 0.83 0.47 0.31", "Mo -0.83 -0.47 -0.31"], "nearest_slab_atoms_ang": ["F -0.93 -0.67 -2.83", "F 1.72 0.84 -2.81"]}, "heaped": {"shape": "a line", "raised_atoms": 1, "distances_between_neighbours_ang": [1.99], "each_atom's_nearest_in_the_slab_ang": ["F 2.59, F 2.62, F 2.77", "F 4.24"], "heights_over_the_clean_slab's_highest_atom_but_H_ang": [2.1, 4.03], "largest_move_of_a_slab_atom_but_H_ang": 0.1, "bader_charge_e": 0.4, "atoms'_Hirshfeld_moments_muB": [-2.1, 2.6], "moment_of_the_cell_muB": 0.3, "work_function_eV": 4.08, "binding_within_the_cluster_lifted_off_and_frozen_eV": 2.58, "binding_of_that_frozen_cluster_to_the_slab_eV": 0.35, "distance_to_its_periodic_image_ang": 10.1, "atoms_from_its_middle_ang": ["Mo -0.23 -0.03 -0.97", "Mo 0.23 0.03 0.97"], "nearest_slab_atoms_ang": ["F 0.42 1.35 -3.06", "F 0.41 -1.58 -2.98", "F -2.11 -0.13 -2.99"]}, "reacted": {"shape": "a line", "distances_between_neighbours_ang": [2.18], "each_atom's_nearest_in_the_slab_ang": ["F 1.97, F 2.20", "F 2.02, F 2.15"], "heights_over_the_clean_slab's_highest_atom_but_H_ang": [0.93, 0.92], "slab_bonds_parted": {"F–Ti": 6}, "largest_move_of_a_slab_atom_but_H_ang": 1.62, "bader_charge_e": 0.62, "atoms'_Hirshfeld_moments_muB": [0.1, 0.0], "moment_of_the_cell_muB": -0.6, "work_function_eV": 3.88, "distance_to_its_periodic_image_ang": 8.2, "atoms_from_its_middle_ang": ["Mo -0.48 -0.98 0.01", "Mo 0.48 0.98 -0.01"], "nearest_slab_atoms_ang": ["F -2.43 -1.18 0.18", "F -0.73 2.59 0.05", "F 1.70 -0.78 0.21", "Ti -0.38 0.29 -2.27", "Ti -0.37 -2.63 -2.15", "F 1.47 3.37 -0.93", "Ti 2.15 1.73 -2.16", "F 1.38 -2.95 -0.93", "Ti -2.80 -1.19 -1.91", "Ti -0.45 3.11 -1.97", "Ti 2.04 -1.10 -1.90"]}}, "lone_adatom": {"binding_against_the_free_atom_eV": {"r²SCAN+rVV10": 0.2, "RPBE": 0.01, "PBEsol": 0.05}, "in_r²SCAN+rVV10": {"each_atom's_nearest_in_the_slab_ang": ["F 3.28"], "heights_over_the_clean_slab's_highest_atom_but_H_ang": [2.81], "largest_move_of_a_slab_atom_but_H_ang": 0.01, "bader_charge_e": 0.1, "atoms'_Hirshfeld_moments_muB": [5.8], "moment_of_the_cell_muB": 6.0, "work_function_eV": 4.36}}, "free_atom's_unpaired_electrons": {"r²SCAN+rVV10": 6.0, "RPBE": 6.0, "PBEsol": 6.0}, "bulk_metal_cohesive_energy_eV": {"r²SCAN+rVV10": 5.99, "RPBE": 5.65, "PBEsol": 7.12}, "clean_slab_in_r²SCAN+rVV10": {"work_function_eV": 4.28}, "notes_on_the_results": {"doubts": ["With 1 and 2 Mo a reacted structure lies lower in r²SCAN+rVV10, so the intact ones that the energies use are only metastable."]}, "run_times": ["relaxations with a learned potential, and not DFT, 6 runs (109 to 110 atoms): 1 to 19 s each on one shared H100.", "search for a cluster's structures on the learned potential PET-MAD-S v1.6.0, 2 runs (109 to 110 atoms): 196 to 336 s each on 8 vCPUs (AMD EPYC, Intel Xeon).", "search for a cluster's structures on the learned potential PET-OMat-S v1.0.0, 2 runs (109 to 110 atoms): 153 to 464 s each on 8 vCPUs (AMD EPYC).", "r²SCAN+rVV10 points of a first look at a cluster, in the DFT code, 8 runs (109 to 110 atoms): 115 to 283 s each on 16 vCPUs (AMD EPYC, Intel Xeon).", "r²SCAN+rVV10 points of a first look at a cluster (first steps chosen on PET-MAD-S v1.6.0, corrected to them), in the DFT code, 8 runs (109 to 110 atoms): 165 to 375 s each on 16 vCPUs (AMD EPYC, Intel Xeon).", "r²SCAN+rVV10 points of a first look at a cluster (first steps chosen on PET-OMat-S v1.0.0, corrected to them), in the DFT code, 5 runs (109 to 110 atoms): 129 to 274 s each on 16 vCPUs (AMD EPYC, Intel Xeon).", "r²SCAN+rVV10 points that relax a cluster, in the DFT code, 3 runs (110 atoms): 167 to 333 s each on 16 vCPUs (AMD EPYC, Intel Xeon).", "r²SCAN+rVV10 points that relax a cluster (first steps chosen on PET-MAD-S v1.6.0, corrected to them), in the DFT code, 4 runs (110 atoms): 135 to 516 s each on 16 vCPUs (AMD EPYC, Intel Xeon).", "r²SCAN+rVV10 points that relax a cluster, with the search for lower states, in the DFT code, 5 runs (109 to 110 atoms): 287 to 1,455 s each on 32 vCPUs (AMD EPYC, Intel Xeon).", "r²SCAN+rVV10 points that relax a cluster, with the search for lower states (first steps chosen on PET-MAD-S v1.6.0, corrected to them), in the DFT code, 3 runs (110 atoms): 632 to 1,470 s each on 32 vCPUs (AMD EPYC, Intel Xeon).", "RPBE points that relax a cluster, with the search for lower states, in the DFT code, 2 runs (109 to 110 atoms): 538 to 926 s each on 32 vCPUs (AMD EPYC).", "PBEsol points that relax a cluster, with the search for lower states, in the DFT code, 2 runs (109 to 110 atoms): 222 to 1,197 s each on 32 vCPUs (AMD EPYC).", "r²SCAN+rVV10 single points of a cluster lifted off its slab, with the search for lower states, in the DFT code, 2 runs (2 atoms): 55 to 151 s each on 8 vCPUs (AMD EPYC, Intel Xeon).", "RPBE points that relax a cluster, with the search for lower states (first steps chosen on PET-MAD-S v1.6.0, corrected to them), in the DFT code (110 atoms): 848 s on 32 vCPUs (AMD EPYC).", "PBEsol points that relax a cluster, with the search for lower states (first steps chosen on PET-MAD-S v1.6.0, corrected to them), in the DFT code (110 atoms): 547 s on 32 vCPUs (AMD EPYC).", "r²SCAN+rVV10 relaxation of a clean slab (108 atoms): 663 s on 16 vCPUs (AMD EPYC).", "test of whether clusters break a slab's bonds, on the learned potential PET-MAD-S v1.6.0 (112 atoms): 729 s on 4 vCPUs (AMD EPYC).", "test of whether clusters break a slab's bonds, on the learned potential PET-OMat-S v1.0.0 (112 atoms): 248 s on 4 vCPUs (AMD EPYC).", "drawing of a cluster's random starts, 14 runs (109 to 114 atoms): 2 to 4 s each on 4 vCPUs (AMD EPYC).", "RPBE relaxation of a clean slab, 2 runs (108 atoms): 31 to 391 s each on 16 vCPUs (AMD EPYC).", "PBEsol relaxation of a clean slab, 2 runs (108 atoms): 29 to 458 s each on 16 vCPUs (AMD EPYC).", "r²SCAN+rVV10 single point of a clean slab, with the search for lower states, in the DFT code (108 atoms): 564 s on 16 vCPUs (AMD EPYC).", "r²SCAN+rVV10 states of a free atom in the DFT code (1 atoms): 34 s on 8 vCPUs (AMD EPYC).", "r²SCAN+rVV10 relaxation of a bulk metal in the DFT code (1 atoms): 11 s on 8 vCPUs (AMD EPYC).", "RPBE single point of a clean slab, with the search for lower states, in the DFT code (108 atoms): 277 s on 16 vCPUs (AMD EPYC).", "RPBE states of a free atom in the DFT code (1 atoms): 12 s on 8 vCPUs (AMD EPYC).", "RPBE relaxation of a bulk metal in the DFT code (1 atoms): 7 s on 8 vCPUs (AMD EPYC).", "PBEsol single point of a clean slab, with the search for lower states, in the DFT code (108 atoms): 286 s on 16 vCPUs (AMD EPYC).", "PBEsol states of a free atom in the DFT code (1 atoms): 13 s on 8 vCPUs (AMD EPYC).", "PBEsol relaxation of a bulk metal in the DFT code (1 atoms): 8 s on 8 vCPUs (AMD EPYC)."]}